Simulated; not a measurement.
{"material": "P6₃mc BeO(10-10) on Pnnm RuP₂(101)", "family": "junctions of semiconductors and insulators", "design": {"substrate": "RuP2", "film": "BeO", "fit": 1}, "method": "One abrupt interface between two stoichiometric slabs in vacuum, at 0 K, with the film strained to the substrate. Indices are on the axes of each space group's standard setting. Each crystal was relaxed beforehand in r²SCAN+rVV10 in VASP. The learned potential PET-MAD ranked its faces and endings, and with D3 chose the arrangement, and but for magnetic metals and some other magnets set the film's thinning and inner displacements and each slab's far face, which DFT holds as they are. r²SCAN+rVV10 in our DFT code (PAW, 480 eV, dipole correction) relaxed up to 6 Å on each side of the interface, and the same atoms of each slab alone, for up to three pairs of endings. The values are those of the pair with the highest work of separation less the cost of its two cuts, which is the potential's less what the bare slabs gain in DFT. Band edges are those of the unstrained bulk crystals in HSE06, plus any spin–orbit shift from r²SCAN in VASP, lined up by the atoms' potentials in each slab's middle, and followed to the interface along any field there.", "check_against_measurements": {"summary": "The valence offsets were compared with published measurements on 103 pairs, whatever face was measured, and the conduction offsets on 40, many of them derived from measured gaps. They were 0.91 and 0.93 eV off (root mean square). Half of the valence offsets were within 0.38 eV, but 19 missed by over 1 eV, and the worst by 3.9 eV. Sorted afterwards, those with a face that is said to be made neutral by a partly filled plane, or with a warning of a field, did no better than predicting no change, and those with a gap of over 6 eV were about 1.2 eV off. The work and the dipole are unchecked. About a fifth of the library was added after this comparison: most of its magnets, ordered alloys and semimetals, every crystal of over 24 atoms, and those with Pr, Nd or a noble gas.", "properties": {"valence offset": {"bar": "missed, with a mean error in a change of 0.92 eV, against a bar of 0.35 and 1.76 for predicting no change", "least_change_taken_as_resolved": "0.95 eV"}, "conduction offset": {"bar": "missed, with a mean error in a change of 0.70 eV, against a bar of 0.35 and 1.42 for predicting no change", "least_change_taken_as_resolved": "0.95 eV"}}}, "warnings": ["Nothing tests how far the two crystals would react in time, or whether this interface could be grown. Other faces, endings or oxygen contents can give very different values."], "caution": "Some of these results are doubtful; see the notes after them.", "substrate": {"formula": "RuP2", "space_group": "Pnnm", "lattice_lengths_A": [5.105, 5.891, 2.889], "face": "(101)", "cells_in_the_ending": 1, "outer_planes_before_relaxing": "P₂, Ru₂ at 0.4 Å, P₂ at 0.8 Å, P₂ at 2.5 Å", "on_the_relaxed_bare_face": "each element's outermost atom lies at a depth of 0.0 Å for P and 0.4 Å for Ru", "hse06_gap_eV": 1.05, "r2scan_rvv10_gap_without_spin_orbit_coupling_eV": 0.61, "spin_orbit_coupling_included": true, "bare_ionisation_energy_eV": 5.53, "bare_electron_affinity_eV": 4.49}, "film": {"formula": "BeO", "space_group": "P6_3mc", "lattice_lengths_A": [2.689, 2.689, 4.366], "face": "(10-10)", "cells_in_the_ending": 1, "outer_planes_before_relaxing": "BeO, BeO at 0.8 Å, BeO at 2.3 Å", "on_the_relaxed_bare_face": "each element's outermost atom lies at a depth of 0.0 Å for O and 0.2 Å for Be", "note": "The lattice lengths are the unstrained crystal's, and the bare levels the strained film's.", "hse06_gap_eV": 9.59, "r2scan_rvv10_gap_without_spin_orbit_coupling_eV": 8.51, "spin_orbit_coupling_included": false, "bare_ionisation_energy_eV": 8.46, "bare_electron_affinity_eV": -1.14}, "fit": "6 cells of BeO(10-10) on 2 of RuP₂(101), with [0001] along [11-1], in 69.1 Å² and 276 atoms; the film is strained by +3.1% and −4.8% in the plane and +0.3% along its normal", "values": {"valence_offset_eV": -3.35, "conduction_offset_eV": 5.2, "work_of_separation_J_per_m2": 0.68, "shortest_distance_across_A": 2.23, "interface_dipole_eV": -0.43, "alignment": "straddling (type I), with the lower conduction edge in RuP₂ and the higher valence edge in RuP₂"}, "standard_errors": {}, "definitions": {"valence_offset_eV": "The film's valence edge less the substrate's.", "conduction_offset_eV": "The film's conduction edge less the substrate's.", "work_of_separation_J_per_m2": "The energy to part the interface into two relaxed slabs, with the film still strained.", "shortest_distance_across_A": "The shortest distance between an atom of the substrate and one of the film.", "interface_dipole_eV": "How far joining raises the film's levels against the substrate's, from where a common vacuum level puts them."}, "search": ["the learned potential PET-MAD, with D3's dispersion, relaxed 32 placings, and has a work of separation of 0.78 J/m² for this one", "RuP₂ ends, before relaxing and in one cell of its face, in P₂, Ru₂ at 0.4 Å, P₂ at 0.8 Å, P₂ at 2.5 Å", "BeO ends, before relaxing and in one cell of its face, in BeO, BeO at 0.8 Å, BeO at 2.3 Å"], "other_endings": [], "bonding": "shortest distance across 2.23 Å (Be–P, the film's atom first); contacts within 1.17 times their covalent radii and 0.7 Å of both atoms' shortest: Be–P 2.9 per nm² at 2.23–2.25 Å", "structure": {"cell_A": [[5.865, 5.891, 0.0], [-5.865, 5.891, 0.0], [0.0, 0.0, 51.2]], "symbols": "P P Ru Ru P P P P Ru Ru P P P P Ru Ru P P P P Ru Ru P P P P Ru Ru P P P P Ru Ru P P P P Ru Ru P P P P Ru Ru P P P P Ru Ru P P P P Ru Ru P P P P Ru Ru P P P P Ru Ru P P P P Ru Ru P P P P Ru Ru P P P P Ru Ru P P P P Ru Ru P P P P Ru Ru P P P P Ru Ru P P Be O Be O Be O Be O Be O Be O Be O Be O Be O Be O Be O Be O Be O Be O Be O Be O Be O Be O Be O Be O Be O Be O Be O Be O Be O Be O Be O Be O Be O Be O Be O Be O Be O Be O Be O Be O Be O Be O Be O Be O Be O Be O Be O Be O Be O Be O Be O Be O Be O Be O Be O Be O Be O Be O Be O Be O Be O Be O Be O Be O Be O Be O Be O Be O Be O Be O Be O Be O Be O Be O Be O Be O Be O Be O Be O Be O Be O Be O Be O Be O Be O Be O Be O Be O", "substrate_atoms": 108, "positions_from_the_learned_potential_A": [[-1.04, 9.61, 6.9], [1.89, 5.12, 6.9], [-0.27, 5.83, 7.31], [2.66, 3.01, 7.31], [0.47, 2.19, 7.41], [-2.46, 6.65, 7.41], [3.39, 3.68, 9.31], [0.46, 5.16, 9.31], [-1.76, 5.9, 9.73], [1.17, 2.94, 9.73], [-1.02, 8.09, 10.11], [-3.95, 6.64, 10.11], [1.95, 3.69, 11.8], [4.88, 5.15, 11.8], [-3.19, 5.89, 12.21], [-0.26, 8.84, 12.21], [-2.47, 8.09, 12.62], [0.46, 0.74, 12.62], [0.53, 3.69, 14.32], [3.46, 5.15, 14.32], [-4.62, 5.89, 14.73], [-1.68, 8.84, 14.73], [1.97, 2.2, 15.13], [-0.96, 6.64, 15.13], [-0.89, 9.58, 16.83], [2.04, 5.15, 16.83], [-0.17, 5.89, 17.24], [2.76, 2.95, 17.24], [0.55, 2.2, 17.65], [-2.39, 6.64, 17.65], [3.55, 3.69, 19.35], [0.62, 5.15, 19.35], [-1.6, 5.89, 19.75], [1.34, 2.95, 19.75], [-0.88, 8.09, 20.16], [-3.81, 6.64, 20.16], [2.13, 3.69, 21.86], [5.06, 5.15, 21.86], [-3.02, 5.89, 22.27], [-0.09, 8.84, 22.27], [-2.3, 8.09, 22.68], [0.63, 0.74, 22.68], [0.68, 3.7, 24.37], [3.62, 5.14, 24.37], [-4.46, 5.88, 24.73], [-1.53, 8.85, 24.74], [2.13, 2.25, 25.16], [-0.83, 6.59, 25.17], [-0.75, 9.58, 26.91], [2.19, 5.14, 27.1], [-5.85, 5.89, 27.18], [-2.93, 8.73, 27.19], [0.68, 2.21, 27.61], [-2.19, 6.63, 27.18], [-1.04, 3.72, 6.9], [-3.98, 5.12, 6.9], [5.6, 5.83, 7.31], [2.66, 8.9, 7.31], [0.47, 8.08, 7.41], [3.4, 6.65, 7.41], [-2.48, 3.68, 9.31], [0.46, 11.05, 9.31], [4.11, 5.9, 9.73], [1.17, 8.83, 9.73], [-1.02, 2.2, 10.11], [1.91, 6.64, 10.11], [1.95, 9.58, 11.8], [-0.98, 5.15, 11.8], [2.67, 5.89, 12.21], [-0.26, 2.95, 12.21], [3.39, 8.09, 12.62], [0.46, 6.64, 12.62], [0.53, 9.58, 14.32], [-2.4, 5.15, 14.32], [1.25, 5.89, 14.73], [-1.68, 2.95, 14.73], [1.97, 8.09, 15.13], [4.9, 6.64, 15.13], [-0.89, 3.69, 16.83], [-3.83, 5.15, 16.83], [5.69, 5.89, 17.24], [2.76, 8.84, 17.24], [0.55, 8.09, 17.65], [3.48, 6.64, 17.65], [-2.32, 3.69, 19.35], [0.62, 11.04, 19.35], [4.27, 5.89, 19.75], [1.34, 8.84, 19.75], [-0.88, 2.2, 20.16], [2.06, 6.64, 20.16], [2.13, 9.58, 21.86], [-0.81, 5.15, 21.86], [2.85, 5.89, 22.27], [-0.09, 2.95, 22.27], [3.57, 8.09, 22.68], [0.63, 6.64, 22.68], [0.69, 9.58, 24.35], [-2.25, 5.11, 24.33], [1.43, 5.88, 24.84], [-1.53, 2.95, 24.79], [2.13, 8.11, 25.24], [5.08, 6.6, 25.19], [-0.74, 3.7, 26.93], [-3.68, 5.13, 26.85], [-0.02, 5.94, 27.28], [2.92, 8.84, 27.28], [0.75, 8.09, 27.4], [3.83, 6.75, 27.78], [0.01, 4.72, 44.07], [-1.03, 3.67, 44.3], [-2.34, 4.32, 43.66], [2.39, 9.06, 43.58], [-0.89, 5.77, 41.96], [-2.02, 4.64, 41.99], [-1.37, 3.33, 41.25], [3.36, 8.08, 41.24], [0.09, 4.8, 39.68], [-1.04, 3.66, 39.67], [-2.36, 4.31, 38.9], [2.38, 9.06, 38.91], [-0.89, 5.78, 37.34], [-2.02, 4.64, 37.33], [-1.38, 3.33, 36.57], [3.36, 8.08, 36.58], [0.09, 4.8, 35.01], [-1.04, 3.66, 35.0], [-2.36, 4.31, 34.23], [2.38, 9.06, 34.24], [-0.89, 5.79, 32.69], [-2.02, 4.64, 32.65], [-3.33, 5.28, 31.94], [1.41, 10.05, 31.86], [0.11, 4.78, 30.37], [-1.01, 3.63, 30.33], [-2.34, 4.27, 29.77], [2.45, 9.1, 29.56], [2.94, 7.66, 44.07], [1.9, 6.62, 44.3], [0.59, 7.26, 43.66], [-0.55, 6.12, 43.58], [2.04, 8.72, 41.96], [0.92, 7.59, 41.99], [1.56, 6.28, 41.25], [0.43, 5.14, 41.24], [3.02, 7.74, 39.68], [1.89, 6.61, 39.67], [0.58, 7.25, 38.9], [-0.55, 6.11, 38.91], [2.04, 8.73, 37.34], [0.91, 7.59, 37.33], [1.55, 6.27, 36.57], [0.42, 5.13, 36.58], [3.02, 7.74, 35.01], [1.89, 6.61, 35.0], [0.58, 7.25, 34.23], [-0.55, 6.11, 34.24], [2.05, 8.74, 32.68], [0.92, 7.6, 32.65], [-0.4, 8.23, 31.92], [-1.53, 7.1, 31.89], [3.0, 7.78, 30.34], [1.89, 6.64, 30.31], [0.54, 7.21, 29.62], [-0.52, 6.07, 29.59], [1.97, 2.75, 44.07], [0.92, 1.71, 44.3], [-0.39, 2.35, 43.66], [4.34, 7.1, 43.58], [1.06, 3.81, 41.96], [-0.06, 2.68, 41.99], [0.59, 1.37, 41.25], [5.32, 6.12, 41.24], [2.04, 2.83, 39.68], [0.91, 1.7, 39.67], [-0.4, 2.34, 38.9], [4.34, 7.1, 38.91], [1.07, 3.82, 37.34], [-0.06, 2.68, 37.33], [0.58, 1.36, 36.57], [5.31, 6.11, 36.58], [2.04, 2.83, 35.01], [0.91, 1.7, 35.0], [-0.4, 2.34, 34.23], [4.34, 7.1, 34.24], [1.07, 3.82, 32.7], [-0.06, 2.68, 32.67], [-1.36, 3.31, 31.93], [3.36, 8.08, 31.9], [2.04, 2.85, 30.39], [0.93, 1.67, 30.42], [-0.3, 2.34, 29.6], [4.3, 7.09, 29.54], [4.9, 5.7, 44.07], [3.86, 4.65, 44.3], [2.54, 5.3, 43.66], [1.41, 4.15, 43.58], [3.99, 6.76, 41.96], [2.87, 5.63, 41.99], [3.52, 4.31, 41.25], [2.38, 3.17, 41.24], [4.98, 5.78, 39.68], [3.85, 4.64, 39.67], [2.53, 5.29, 38.9], [1.4, 4.15, 38.91], [4.0, 6.76, 37.34], [2.87, 5.62, 37.33], [3.51, 4.31, 36.57], [2.38, 3.17, 36.58], [4.98, 5.78, 35.01], [3.85, 4.64, 35.0], [2.53, 5.29, 34.23], [1.4, 4.15, 34.24], [4.0, 6.76, 32.69], [2.86, 5.63, 32.65], [1.53, 6.28, 31.94], [0.41, 5.15, 31.95], [5.0, 5.77, 30.34], [3.86, 4.67, 30.32], [2.44, 5.22, 29.81], [1.41, 4.15, 29.79], [-1.95, 6.68, 44.07], [-2.99, 5.63, 44.3], [-4.3, 6.28, 43.66], [0.43, 11.03, 43.58], [-2.85, 7.74, 41.96], [-3.97, 6.61, 41.99], [-3.32, 5.3, 41.25], [1.41, 10.04, 41.24], [-1.87, 6.76, 39.68], [-3.0, 5.62, 39.67], [-4.31, 6.27, 38.9], [0.42, 11.02, 38.91], [-2.84, 7.74, 37.34], [-3.97, 6.61, 37.33], [-3.33, 5.29, 36.57], [1.4, 10.04, 36.58], [-1.87, 6.76, 35.01], [-3.0, 5.62, 35.0], [-4.31, 6.27, 34.23], [0.42, 11.02, 34.24], [-2.83, 7.74, 32.69], [-3.97, 6.59, 32.67], [0.57, 1.35, 31.97], [5.3, 6.12, 31.91], [-1.85, 6.79, 30.28], [-2.98, 5.64, 30.3], [-4.37, 6.23, 29.81], [0.42, 11.08, 29.55], [0.99, 9.63, 44.07], [-0.05, 8.58, 44.3], [-1.37, 9.23, 43.66], [-2.5, 8.08, 43.58], [0.08, 10.68, 41.96], [-1.04, 9.55, 41.99], [-0.39, 8.24, 41.25], [-1.53, 7.1, 41.24], [1.07, 9.71, 39.68], [-0.06, 8.57, 39.67], [-1.38, 9.22, 38.9], [-2.51, 8.08, 38.91], [0.09, 10.69, 37.34], [-1.04, 9.55, 37.33], [-0.4, 8.24, 36.57], [-1.53, 7.1, 36.58], [1.07, 9.71, 35.01], [-0.06, 8.57, 35.0], [-1.38, 9.22, 34.23], [-2.51, 8.08, 34.24], [0.1, 10.69, 32.68], [-1.03, 9.55, 32.65], [3.51, 4.3, 31.96], [2.4, 3.16, 31.96], [1.08, 9.73, 30.24], [-0.06, 8.59, 30.29], [-1.43, 9.19, 29.76], [-2.52, 8.15, 29.6]], "relaxed_positions_A": [[-1.04, 9.61, 6.9], [1.89, 5.12, 6.9], [-0.27, 5.83, 7.31], [2.66, 3.01, 7.31], [0.47, 2.19, 7.41], [-2.46, 6.65, 7.41], [3.39, 3.68, 9.31], [0.46, 5.16, 9.31], [-1.76, 5.9, 9.73], [1.17, 2.94, 9.73], [-1.02, 8.09, 10.11], [-3.95, 6.64, 10.11], [1.95, 3.69, 11.8], [4.88, 5.15, 11.8], [-3.19, 5.89, 12.21], [-0.26, 8.84, 12.21], [-2.47, 8.09, 12.62], [0.46, 0.74, 12.62], [0.53, 3.69, 14.32], [3.46, 5.15, 14.32], [-4.62, 5.89, 14.73], [-1.68, 8.84, 14.73], [1.97, 2.2, 15.13], [-0.96, 6.64, 15.13], [-0.89, 9.58, 16.83], [2.04, 5.15, 16.83], [-0.17, 5.89, 17.24], [2.76, 2.95, 17.24], [0.55, 2.2, 17.65], [-2.39, 6.64, 17.65], [3.55, 3.69, 19.35], [0.62, 5.15, 19.35], [-1.6, 5.89, 19.75], [1.34, 2.95, 19.75], [-0.88, 8.09, 20.16], [-3.81, 6.64, 20.16], [2.13, 3.69, 21.86], [5.06, 5.15, 21.86], [-3.02, 5.89, 22.27], [-0.09, 8.84, 22.27], [-2.3, 8.09, 22.68], [0.63, 0.74, 22.68], [0.68, 3.7, 24.39], [3.64, 5.13, 24.36], [-4.42, 5.88, 24.8], [-1.52, 8.85, 24.75], [2.12, 2.23, 25.18], [-0.78, 6.63, 25.14], [-0.8, 9.55, 26.95], [2.08, 5.09, 27.07], [-5.93, 5.87, 27.22], [-3.0, 8.73, 27.21], [0.63, 2.21, 27.7], [-2.28, 6.62, 27.23], [-1.04, 3.72, 6.9], [-3.98, 5.12, 6.9], [5.6, 5.83, 7.31], [2.66, 8.9, 7.31], [0.47, 8.08, 7.41], [3.4, 6.65, 7.41], [-2.48, 3.68, 9.31], [0.46, 11.05, 9.31], [4.11, 5.9, 9.73], [1.17, 8.83, 9.73], [-1.02, 2.2, 10.11], [1.91, 6.64, 10.11], [1.95, 9.58, 11.8], [-0.98, 5.15, 11.8], [2.67, 5.89, 12.21], [-0.26, 2.95, 12.21], [3.39, 8.09, 12.62], [0.46, 6.64, 12.62], [0.53, 9.58, 14.32], [-2.4, 5.15, 14.32], [1.25, 5.89, 14.73], [-1.68, 2.95, 14.73], [1.97, 8.09, 15.13], [4.9, 6.64, 15.13], [-0.89, 3.69, 16.83], [-3.83, 5.15, 16.83], [5.69, 5.89, 17.24], [2.76, 8.84, 17.24], [0.55, 8.09, 17.65], [3.48, 6.64, 17.65], [-2.32, 3.69, 19.35], [0.62, 11.04, 19.35], [4.27, 5.89, 19.75], [1.34, 8.84, 19.75], [-0.88, 2.2, 20.16], [2.06, 6.64, 20.16], [2.13, 9.58, 21.86], [-0.81, 5.15, 21.86], [2.85, 5.89, 22.27], [-0.09, 2.95, 22.27], [3.57, 8.09, 22.68], [0.63, 6.64, 22.68], [0.69, 9.57, 24.38], [-2.23, 5.12, 24.32], [1.45, 5.87, 24.83], [-1.53, 2.95, 24.76], [2.14, 8.09, 25.22], [5.07, 6.63, 25.2], [-0.8, 3.67, 26.98], [-3.78, 5.05, 26.92], [-0.11, 5.9, 27.2], [2.87, 8.79, 27.25], [0.65, 8.06, 27.61], [3.69, 6.71, 27.6], [0.06, 4.82, 44.22], [-0.98, 3.77, 44.45], [-2.3, 4.42, 43.81], [2.43, 9.17, 43.73], [-0.85, 5.88, 42.11], [-1.97, 4.75, 42.14], [-1.32, 3.43, 41.4], [3.41, 8.18, 41.39], [0.13, 4.9, 39.83], [-0.99, 3.76, 39.82], [-2.31, 4.41, 39.05], [2.43, 9.16, 39.06], [-0.84, 5.88, 37.49], [-1.97, 4.74, 37.48], [-1.33, 3.43, 36.72], [3.4, 8.18, 36.73], [0.13, 4.9, 35.16], [-0.99, 3.76, 35.15], [-2.31, 4.41, 34.38], [2.43, 9.16, 34.39], [-0.84, 5.89, 32.82], [-1.98, 4.74, 32.8], [-3.28, 5.39, 32.07], [1.45, 10.16, 32.02], [0.15, 4.9, 30.45], [-0.97, 3.74, 30.46], [-2.31, 4.36, 29.92], [2.49, 9.2, 29.7], [2.99, 7.76, 44.22], [1.95, 6.72, 44.45], [0.63, 7.37, 43.81], [-0.5, 6.22, 43.73], [2.09, 8.82, 42.11], [0.96, 7.69, 42.14], [1.61, 6.38, 41.4], [0.48, 5.24, 41.39], [3.07, 7.85, 39.83], [1.94, 6.71, 39.82], [0.62, 7.36, 39.05], [-0.51, 6.22, 39.06], [2.09, 8.83, 37.49], [0.96, 7.69, 37.48], [1.6, 6.37, 36.72], [0.47, 5.24, 36.73], [3.07, 7.85, 35.16], [1.94, 6.71, 35.15], [0.62, 7.36, 34.38], [-0.51, 6.22, 34.39], [2.09, 8.84, 32.81], [0.96, 7.7, 32.82], [-0.35, 8.34, 32.07], [-1.48, 7.2, 32.05], [3.07, 7.87, 30.44], [1.92, 6.74, 30.46], [0.56, 7.35, 29.72], [-0.5, 6.19, 29.73], [2.01, 2.86, 44.22], [0.97, 1.81, 44.45], [-0.34, 2.46, 43.81], [4.39, 7.2, 43.73], [1.11, 3.91, 42.11], [-0.01, 2.78, 42.14], [0.63, 1.47, 41.4], [5.36, 6.22, 41.39], [2.09, 2.94, 39.83], [0.96, 1.8, 39.82], [-0.35, 2.45, 39.05], [4.38, 7.2, 39.06], [1.11, 3.92, 37.49], [-0.02, 2.78, 37.48], [0.62, 1.46, 36.72], [5.36, 6.22, 36.73], [2.09, 2.94, 35.16], [0.96, 1.8, 35.15], [-0.35, 2.45, 34.38], [4.38, 7.2, 34.39], [1.12, 3.93, 32.82], [-0.02, 2.78, 32.83], [-1.32, 3.41, 32.06], [3.4, 8.19, 32.05], [2.08, 2.95, 30.48], [0.97, 1.78, 30.56], [-0.32, 2.39, 29.73], [4.36, 7.19, 29.76], [4.94, 5.8, 44.22], [3.9, 4.76, 44.45], [2.59, 5.4, 43.81], [1.45, 4.26, 43.73], [4.04, 6.86, 42.11], [2.92, 5.73, 42.14], [3.57, 4.42, 41.4], [2.43, 3.27, 41.39], [5.02, 5.88, 39.83], [3.89, 4.74, 39.82], [2.58, 5.39, 39.05], [1.45, 4.25, 39.06], [4.05, 6.87, 37.49], [2.92, 5.73, 37.48], [3.56, 4.41, 36.72], [2.43, 3.27, 36.73], [5.02, 5.88, 35.16], [3.89, 4.74, 35.15], [2.58, 5.39, 34.38], [1.45, 4.25, 34.39], [4.04, 6.87, 32.82], [2.91, 5.74, 32.81], [1.58, 6.39, 32.06], [0.46, 5.25, 32.08], [5.03, 5.89, 30.44], [3.9, 4.76, 30.48], [2.5, 5.34, 29.98], [1.47, 4.27, 29.88], [-1.9, 6.78, 44.22], [-2.94, 5.74, 44.45], [-4.25, 6.38, 43.81], [0.48, 11.13, 43.73], [-2.8, 7.84, 42.11], [-3.92, 6.71, 42.14], [-3.28, 5.4, 41.4], [1.45, 10.15, 41.39], [-1.82, 6.87, 39.83], [-2.95, 5.73, 39.82], [-4.26, 6.37, 39.05], [0.47, 11.13, 39.06], [-2.8, 7.85, 37.49], [-3.93, 6.71, 37.48], [-3.29, 5.39, 36.72], [1.45, 10.14, 36.73], [-1.82, 6.87, 35.16], [-2.95, 5.73, 35.15], [-4.26, 6.37, 34.38], [0.47, 11.13, 34.39], [-2.79, 7.85, 32.82], [-3.92, 6.7, 32.82], [0.62, 1.46, 32.1], [5.36, 6.21, 32.06], [-1.8, 6.88, 30.41], [-2.95, 5.74, 30.43], [-4.33, 6.34, 29.92], [0.46, 11.17, 29.67], [1.03, 9.73, 44.22], [-0.01, 8.68, 44.45], [-1.32, 9.33, 43.81], [-2.46, 8.18, 43.73], [0.13, 10.79, 42.11], [-0.99, 9.66, 42.14], [-0.35, 8.34, 41.4], [-1.48, 7.2, 41.39], [1.11, 9.81, 39.83], [-0.02, 8.67, 39.82], [-1.33, 9.32, 39.05], [-2.46, 8.18, 39.06], [0.13, 10.79, 37.49], [-0.99, 9.65, 37.48], [-0.35, 8.34, 36.72], [-1.48, 7.2, 36.73], [1.11, 9.81, 35.16], [-0.02, 8.67, 35.15], [-1.33, 9.32, 34.38], [-2.46, 8.18, 34.39], [0.15, 10.79, 32.81], [-0.99, 9.66, 32.82], [3.56, 4.41, 32.1], [2.44, 3.27, 32.1], [1.12, 9.82, 30.35], [-0.03, 8.7, 30.49], [-1.39, 9.27, 29.92], [-2.47, 8.23, 29.76]], "largest_force_eV_per_A": 0.06}, "notes_on_the_results": {"warnings": ["The slab of RuP₂ carries a field, by which its levels are put 0.20 eV lower at the interface than in its middle. The values are less sure for that.", "Alone, the slab of RuP₂ has states deep in its gap, as a face that isn't fully reconstructed does. Its bare levels, the dipole and the work may therefore be far from a real surface's, and so may the line-up where the crystals hardly bond.", "The joined cell has next to no gap in r²SCAN, so the offsets depend on how the states there are filled."]}, "run_times": ["structure search with the learned potential PET-MAD and D3 (276 atoms): 693 s on 16 vCPUs (AMD EPYC).", "r²SCAN+rVV10 potentials and edges of a bulk crystal in our DFT code, 2 runs (4 to 6 atoms): 3 to 6 s each on 16 vCPUs (AMD EPYC).", "HSE06 band edges of a bulk crystal in our DFT code, 2 runs (4 to 6 atoms): 4 to 5 s each on 16 vCPUs (AMD EPYC).", "r²SCAN+rVV10 relaxation of a slab in our DFT code, 3 runs (108 to 276 atoms): 65 to 1,050 s each on 16 vCPUs (Intel Xeon).", "r²SCAN+rVV10 single point of a slab in our DFT code (276 atoms): 263 s on 60 vCPUs (AMD EPYC).", "r²SCAN+rVV10 single point of a slab in our DFT code, 2 runs (108 to 168 atoms): 123 to 158 s each on 16 vCPUs (Intel Xeon)."]}